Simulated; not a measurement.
{"formula": "FrRb2Br3", "space_group": "P-3m1", "property": "orbital make-up of the electronic states", "method": {"name": "r²SCAN+rVV10, with Löwdin's projections of the states", "program": "our DFT code", "known_error": "In our tests on 61 crystals, our DFT code and VASP agreed within 0.05 eV on a centre and 1 point on a share nine times in ten, but another choice of orbitals often changes a share by 10 to 60% of itself, and typically moves a centre by 0.1 eV, or by 0.3 for an early metal's d and 0.7 for a metal's p."}, "notes": ["Our DFT code projects the states on free atoms' orbitals, made orthogonal by Löwdin's method, and our own script averages over energy, so counts and shares are approximate.", "A shell's centre is the mean energy of the middle 80% of its filled states, over all its element's atoms, and its marks are the means around their 10% and 90% points. Its count includes its share of the bonds, so a formally empty shell has one too.", "Energies are from the valence-band top, and states are counted down to −17 eV. A shell may have gaps between its marks, so its centre is a mean and needn't be a level. Weight in a distant band can pull a mark far out, and the centre too.", "The shares of the highest filled and the lowest empty state are means over any states that are degenerate with them. Those within 0.3 eV can differ, since a flatter band nearby can outweigh that state.", "These states are calculated without spin–orbit coupling, which would split Br 4p and Rb 4p.", "The remaining notes are on the crystal's structure and ground state.", "Rough estimates, from structures that learned potentials relaxed, put some other structures of this formula higher, and DFT didn't calculate them.", "Nearly all the compounds of Fr from which the hull is built are copies of like elements' compounds, so a missing competing phase is likelier than usual.", "The gap of a halide in r²SCAN+rVV10 is typically 25 to 35% too narrow, by our tests.", "With spin–orbit coupling a gap in r²SCAN+rVV10 is usually too narrow, so it needn't be nearer the real one than the gap without."], "caution": "Some of these results are doubtful; see the notes after them.", "values": {"filled_shells": {"Rb 4p": {"electrons_per_atom": 6.0, "centre_eV": -8.71, "lower_mark_eV": -8.8, "upper_mark_eV": -8.6}, "Br 4p": {"electrons_per_atom": 5.8, "centre_eV": -0.35, "lower_mark_eV": -0.7, "upper_mark_eV": -0.1}}, "shares_within_0.3_eV_of_the_valence_band_top_percent": {"Br 4p": 97, "the rest": 3}, "shares_within_0.3_eV_of_the_conduction_band_bottom_percent": {"Br 4p": 3, "the rest": 97}, "shares_of_the_highest_filled_state_percent": {"Br 4p": 98, "the rest": 2}, "shares_of_the_lowest_empty_state_percent": {"Br 4p": 1, "the rest": 99}}, "structure": {"cell": {"a": 4.935, "c": 12.275}, "sites": [["Fr", "1a", 0, 0, 0], ["Rb", "2d", "1/3", "2/3", 0.3431], ["Br", "1b", 0, 0, 0.5], ["Br", "2d", "1/3", "2/3", 0.8135]], "relaxed_in": "r²SCAN+rVV10", "starting_structure": "a guess, made by putting other elements into another crystal's structure, with its cell estimated from like compounds, by learned potentials and a fit to DFT's volumes"}, "ground_state": {"method": "r²SCAN+rVV10", "program": "our DFT code", "energy_above_hull_meV_per_atom": 24, "magnetic_order": "none"}, "notes_on_the_results": {"notes": ["The highest energy at which Rb 4p holds most of the states is −8.62 eV, and the next band begins 3.00 eV above that.", "The rest of the states lies in shells that aren't named, such as most elements' outer s, or in no orbital, as between the atoms. At the conduction-band bottom it is so large that the named shells are a poor description. Most metals' empty p shells aren't projected on, so their neighbours' counts and shares take in part of that weight."]}, "run_times": {"this_property": ["Our DFT code, r²SCAN+rVV10 single point with density of states (6 atoms, 108 k-points, 845-point k-mesh for the density of states): 18 s on 16 vCPUs (Intel Xeon)."]}}